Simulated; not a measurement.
{"property": "nucleation of a metal on a surface: a small cluster, flat against heaped", "metal": "Bi", "atoms": 5, "substrate": "hydroxylated α-Al₂O₃(0001), with 15.3 bridging OH per nm²", "series": ["Bi clusters on hydroxylated α-Al₂O₃(0001), with 15.3 bridging OH per nm², by the number of atoms", "Clusters of 5 atoms on hydroxylated α-Al₂O₃(0001), with 15.3 bridging OH per nm², by the metal", "Clusters of 5 Bi atoms, by the substrate"], "slab": "The slab was cut from the bulk crystal, with 4 Al–O₃–Al layers, of which the lowest is held. Each outer Al was replaced by three H. Its back is bare and relaxed. Its cell has 154 atoms.", "method": "Plane-wave PAW DFT, with a dipole correction, a 2×2 k-mesh and 0.03 eV of Gaussian smearing, from which the energies are extrapolated to none. r²SCAN+rVV10 (cutoff 570 eV) chose the structures. PBEsol (510 eV) and rev-vdW-DF2 (510 eV) relaxed those again wherever they give a value, with no wider search. All are on r²SCAN+rVV10's lattice. In the DFT code each final energy had a search for lower electronic states with collinear spins, which doesn't try every magnetic order. There is no spin–orbit, zero-point or thermal term, and no vibrations were calculated. The free atom is in each method's lowest state, which needn't be the real atom's.", "search": "The learned potentials PET-MAD-S v1.6.0 and PET-OMat-S v1.0.0 (with D3) and a third one relaxed 570 random, grown and altered starts, and any that split or came within 4.3 Å of its periodic image was dropped. r²SCAN+rVV10 at 450 eV on a 1×1 k-mesh shifted off Γ began to relax 21 of their low structures, and went on with 8, of which 4 had the full settings. A potential also chose some of the relaxations' steps, but every structure here ends on DFT's own forces (at most 0.06 eV/Å, or 0.08 in the other relaxed methods).", "definitions": "A cluster is heaped if an atom sits on top of others, or stands over 1.2 Å above one and clearly further from the slab, so an upright one counts. Any other is called flat, and can be tilted, puckered or even three-dimensional. Either may be a saddle. One under which a bond of the slab has parted counts apart, as reacted. Reactions, alloying and defects weren't searched for. But for their difference, the energies are of the lower of flat and heaped, and a positive binding is a gain.", "known_errors": "This method missed our own marks against measurements. In r²SCAN+rVV10, dimers' binding on metals had a median error of 47% (0.09 eV; always guessing the measured median gives 34%), too strong in 6 of 14, with the right sign in 10 of 11 changes over 0.1 eV. Lone atoms' binding, nearly all on metals, had a median error of 26% (0.53 eV; always guessing the measured median gives 15%), too strong in 21 of 26, with the right sign in 48 of 62 changes over 0.1 eV. Whether the flat cluster of six is the lower gave the observed wetting in 50 of 59 pairs, and wrongly said 'wets' in 9 and 'does not wet' in 0, while guessing that metals alone are wetted gets 50. No nitride, silica or passivated face was among these. A search of twice the effort from another seed, on 25 random pairs of this sort, ended over 0.1 eV lower for 8 of 129 structures and as much higher for 1 (by at most 1.2 eV, or 11% of that one's binding against free atoms). It found 6 forms that the first hadn't, and missed 3. With a denser mesh (and a metal one layer thicker) or a wider sheet, the binding per atom of 12 clusters of four against free atoms moved by at most 0.09 eV (2%). Heaped less flat moved by at most 0.11 eV (10% of its mean size), but for one case whose new search missed the lowest heap, by 2.0 eV.", "note": "Its flat form's atoms differ in height by 0.8 Å, so that form isn't a level layer.", "energies_eV": {"heaped less flat, for the whole cluster (positive if flat is lower)": {"r²SCAN+rVV10": -0.86, "rev-vdW-DF2": -0.77}, "binding per atom, against lone adatoms": {"r²SCAN+rVV10": 1.72, "PBEsol": 1.89, "rev-vdW-DF2": 1.74}, "binding of the last atom, against a lone adatom": {"r²SCAN+rVV10": 1.15, "PBEsol": 1.28, "rev-vdW-DF2": 1.12}, "binding per atom, against free atoms": {"r²SCAN+rVV10": 2.01, "PBEsol": 2.34, "rev-vdW-DF2": 2.26}, "binding against two clusters, of 3 and 2 atoms": {"r²SCAN+rVV10": 1.84, "PBEsol": 1.97, "rev-vdW-DF2": 1.67}}, "agreement_on_the_sign": {"heaped less flat, for the whole cluster (positive if flat is lower)": "all 2 methods agree", "binding per atom, against lone adatoms": "all 3 methods agree"}, "changes_of_form": ["In PBEsol the flat cluster became heaped."], "structures_in_r²SCAN+rVV10": {"surface_cell_ang": [[12.58, 0.0], [-6.29, 10.89]], "flat": {"shape": "planar", "raised_atoms": 0, "distances_between_neighbours_ang": [2.84, 2.84, 2.88, 2.9, 2.97], "each_atom's_nearest_in_the_slab_ang": ["O 2.81, H 3.04, H 3.15, H 3.15", "H 2.72", "H 2.85", "O 3.40", "H 3.02, H 3.17, H 3.19, O 3.36, H 3.38"], "heights_over_the_clean_slab's_highest_atom_but_H_ang": [2.83, 3.52, 3.65, 3.38, 3.08], "largest_move_of_a_slab_atom_but_H_ang": 0.07, "bader_charge_e": 0.11, "atoms'_Hirshfeld_moments_muB": [0.3, -0.2, -0.2, 0.5, 0.5], "moment_of_the_cell_muB": 1.0, "highest_filled_and_lowest_empty_level_on_the_mesh_from_the_vacuum_eV": [-4.83, -4.18], "binding_within_the_cluster_lifted_off_and_frozen_eV": 8.01, "binding_of_that_frozen_cluster_to_the_slab_eV": 1.19, "distance_to_its_periodic_image_ang": 8.0, "atoms_from_its_middle_ang": ["Bi 2.41 -0.20 -0.46", "Bi 1.07 2.21 0.23", "Bi -2.12 -1.23 0.36", "Bi -1.77 1.61 0.09", "Bi 0.41 -2.39 -0.21"], "nearest_slab_atoms_ang": ["H 1.00 1.79 -2.46", "O 2.44 -0.04 -3.27", "H -2.46 -1.38 -2.47", "H 2.22 -3.07 -2.54", "H 3.19 0.60 -3.29", "H -0.04 -0.18 -2.44", "H -0.43 -2.51 -3.29", "H 4.57 -1.82 -2.44", "O 1.74 -2.70 -3.28", "H 0.93 -4.88 -2.44"]}, "heaped": {"shape": "three-dimensional", "raised_atoms": 1, "distances_between_neighbours_ang": [3.0, 3.0, 3.0, 3.02, 3.03, 3.03, 3.03], "each_atom's_nearest_in_the_slab_ang": ["O 2.93, H 3.05, H 3.30", "H 3.13, H 3.45", "H 3.28", "H 3.09", "H 5.24"], "heights_over_the_clean_slab's_highest_atom_but_H_ang": [2.85, 3.79, 3.33, 3.83, 5.73], "largest_move_of_a_slab_atom_but_H_ang": 0.15, "bader_charge_e": 0.08, "atoms'_Hirshfeld_moments_muB": [0.1, -0.1, 0.8, -0.1, 0.2], "moment_of_the_cell_muB": 1.0, "highest_filled_and_lowest_empty_level_on_the_mesh_from_the_vacuum_eV": [-4.37, -3.08], "binding_within_the_cluster_lifted_off_and_frozen_eV": 9.17, "binding_of_that_frozen_cluster_to_the_slab_eV": 0.89, "distance_to_its_periodic_image_ang": 8.7, "atoms_from_its_middle_ang": ["Bi 1.66 -0.85 -1.06", "Bi 0.68 1.86 -0.12", "Bi -2.19 1.09 -0.57", "Bi -1.08 -1.66 -0.08", "Bi 0.93 -0.44 1.83"], "nearest_slab_atoms_ang": ["O 1.29 -0.64 -3.95", "H 2.05 -0.02 -3.97", "H -1.13 -0.83 -3.06", "H -0.06 1.12 -3.07", "H -2.46 1.50 -3.91"]}}, "lone_adatom": {"binding_against_the_free_atom_eV": {"r²SCAN+rVV10": 0.29, "PBEsol": 0.45, "rev-vdW-DF2": 0.52}, "in_r²SCAN+rVV10": {"each_atom's_nearest_in_the_slab_ang": ["O 2.30"], "heights_over_the_clean_slab's_highest_atom_but_H_ang": [2.32], "largest_move_of_a_slab_atom_but_H_ang": 0.1, "bader_charge_e": 0.0, "atoms'_Hirshfeld_moments_muB": [0.9], "moment_of_the_cell_muB": 1.0, "highest_filled_and_lowest_empty_level_on_the_mesh_from_the_vacuum_eV": [-3.81, -2.91]}}, "free_atom's_unpaired_electrons": {"r²SCAN+rVV10": 3.0, "PBEsol": 3.0, "rev-vdW-DF2": 3.0, "HSE06+D3(BJ)": 3.0}, "clean_slab_in_r²SCAN+rVV10": {"band_edges_from_the_vacuum_on_a_3x3_mesh_through_Gamma_eV": [-5.57, -0.57]}, "other_runs": "Those of the lone adatom, the clean slab and the other references are in this pair's record of two atoms, and each smaller cluster's in its own.", "run_times": ["relaxations with a learned potential, and not DFT, 5 runs (159 atoms): 1 to 28 s each on one shared H100.", "search for a cluster's structures on the learned potential PET-MAD-S v1.6.0 (159 atoms): 1,267 s on 8 vCPUs (AMD EPYC).", "search for a cluster's structures on the learned potential PET-OMat-S v1.0.0 (159 atoms): 2,441 s on 8 vCPUs (AMD EPYC).", "r²SCAN+rVV10 points of a first look at a cluster, in the DFT code, 5 runs (159 atoms): 115 to 211 s each on 8 vCPUs (AMD EPYC 9755, Intel Xeon).", "r²SCAN+rVV10 points of a first look at a cluster (first steps chosen on PET-MAD-S v1.6.0, corrected to them), in the DFT code, 9 runs (159 atoms): 142 to 488 s each on 8 vCPUs (AMD EPYC, AMD EPYC 9755, Intel Xeon).", "r²SCAN+rVV10 points of a first look at a cluster (first steps chosen on PET-OMat-S v1.0.0, corrected to them), in the DFT code, 7 runs (159 atoms): 139 to 211 s each on 8 vCPUs (AMD EPYC 9755, Intel Xeon).", "r²SCAN+rVV10 points that relax a cluster (first steps chosen on PET-MAD-S v1.6.0, corrected to them), in the DFT code, 5 runs (159 atoms): 75 to 504 s each on 8 vCPUs (AMD EPYC, Intel Xeon).", "r²SCAN+rVV10 points that relax a cluster, in the DFT code, 2 runs (159 atoms): 63 to 136 s each on 8 vCPUs (AMD EPYC, Intel Xeon).", "r²SCAN+rVV10 points that relax a cluster (first steps chosen on PET-OMat-S v1.0.0, corrected to them), in the DFT code (159 atoms): 552 s on 8 vCPUs (AMD EPYC).", "r²SCAN+rVV10 points that relax a cluster, with the search for lower states (first steps chosen on PET-MAD-S v1.6.0, corrected to them), in the DFT code, 2 runs (159 atoms): 521 to 1,241 s each on 16 vCPUs (AMD EPYC, Intel Xeon).", "r²SCAN+rVV10 points that relax a cluster, with the search for lower states, in the DFT code, 2 runs (159 atoms): 494 to 542 s each on 16 vCPUs (AMD EPYC, Intel Xeon).", "PBEsol points that relax a cluster, with the search for lower states (first steps chosen on PET-MAD-S v1.6.0, corrected to them), in the DFT code (159 atoms): 1,361 s on 16 vCPUs (Intel Xeon).", "rev-vdW-DF2 points that relax a cluster, with the search for lower states (first steps chosen on PET-MAD-S v1.6.0, corrected to them), in the DFT code (159 atoms): 2,956 s on 16 vCPUs (Intel Xeon).", "r²SCAN+rVV10 single points of a cluster lifted off its slab, with the search for lower states, in the DFT code, 2 runs (5 atoms): 101 to 1,055 s each on 8 vCPUs (AMD EPYC, Intel Xeon).", "PBEsol points that relax a cluster, with the search for lower states, in the DFT code (159 atoms): 1,427 s on 16 vCPUs (Intel Xeon).", "rev-vdW-DF2 points that relax a cluster, with the search for lower states, in the DFT code (159 atoms): 593 s on 16 vCPUs (Intel Xeon)."]}